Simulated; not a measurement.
{"formula": "KMoO3F", "space_group": "P2_1/m", "property": "orbital make-up of the electronic states", "method": {"name": "r²SCAN, with Löwdin's projections of the states", "program": "our DFT code", "known_error": "In our tests on 61 crystals, our DFT code and VASP agreed within 0.05 eV on a centre and 1 point on a share nine times in ten, but another choice of orbitals often changes a share by 10 to 60% of itself, and typically moves a centre by 0.1 eV, or by 0.3 for an early metal's d and 0.7 for a metal's p."}, "notes": ["Our DFT code projects the states on free atoms' orbitals, made orthogonal by Löwdin's method, and our own script averages over energy, so counts and shares are approximate.", "A shell's centre is the mean energy of the middle 80% of its filled states, over all its element's atoms, and its marks are the means around their 10% and 90% points. Its count includes its share of the bonds, so a formally empty shell has one too.", "What a shell has below the lowest energy that is counted, as in the 2s bands of N, O and F, is left out, so its count can be short.", "Energies are from the valence-band top, and states are counted down to −12 eV, or −17 for K 3p. A shell may have gaps between its marks, so its centre is a mean and needn't be a level. Weight in a distant band can pull a mark far out, and the centre too.", "The shares of the highest filled and the lowest empty state are means over any states that are degenerate with them. Those within 0.3 eV can differ, since a flatter band nearby can outweigh that state.", "The rest of the states lies in shells that aren't named, such as most elements' outer s, or in no orbital, as between the atoms. Most metals' empty p shells aren't projected on, so their neighbours' counts and shares take in part of that weight.", "The remaining notes are on the crystal's structure and ground state.", "In a wide-gap oxide of Ti, V, Nb, Ta, Mo or W, the gap in r²SCAN is typically 0 to 15% below the measured edge of absorption, by our tests."], "structure": {"cell": {"a": 6.854, "b": 3.733, "c": 7.761, "beta": 106.29}, "sites": [["K", "2e", 0.084, 0.25, 0.242], ["Mo", "2e", 0.3993, 0.25, 0.8091], ["O", "2e", 0.2121, 0.25, 0.6103], ["O", "2e", 0.5843, 0.25, 0.1135], ["O", "2e", 0.6174, 0.25, 0.7421], ["F", "2e", 0.1685, 0.25, 0.9363]], "relaxed_in": "r²SCAN", "starting_structure": "a guess, made by putting other elements into another crystal's structure, and relaxing or resizing it with learned potentials"}, "values": {"filled_shells": {"K 3p": {"electrons_per_atom": 6.0, "centre_eV": -10.15, "lower_mark_eV": -10.3, "upper_mark_eV": -10.1}, "Mo 4d": {"electrons_per_atom": 3.3, "centre_eV": -3.62, "lower_mark_eV": -5.0, "upper_mark_eV": -2.2}, "O 2p": {"electrons_per_atom": 4.7, "centre_eV": -1.91, "lower_mark_eV": -4.4, "upper_mark_eV": -0.2}, "F 2p": {"electrons_per_atom": 5.7, "centre_eV": -1.73, "lower_mark_eV": -3.7, "upper_mark_eV": -0.8}}, "shares_within_0.3_eV_of_the_valence_band_top_percent": {"O 2p": 88, "F 2p": 11, "the rest": 1}, "shares_within_0.3_eV_of_the_conduction_band_bottom_percent": {"Mo 4d": 62, "O 2p": 29, "F 2p": 2, "the rest": 7}, "shares_of_the_highest_filled_state_percent": {"O 2p": 86, "F 2p": 13, "the rest": 1}, "shares_of_the_lowest_empty_state_percent": {"Mo 4d": 64, "O 2p": 27, "F 2p": 1, "the rest": 8}}, "ground_state": {"method": "r²SCAN", "program": "our DFT code", "energy_above_hull_meV_per_atom": 6, "magnetic_order": "none"}, "repeats": [{"of": "the analysis of the shells", "report": ["Our own script projected VASP's r²SCAN states of our DFT code's structure on free atoms' orbitals, made orthogonal by Löwdin's method, so counts and shares are approximate.", "Filled states per atom, of the shells that this analysis covers, with their centre, and in brackets their mean energies around the 10% and the 90% mark: K 3p, 6.0 electrons at −10.19 eV (−10.30 to −10.11); Mo 4d, 3.3 electrons at −3.63 eV (−4.98 to −2.18); O 2p, 4.7 electrons at −1.92 eV (−4.41 to −0.21); F 2p, 5.7 electrons at −1.74 eV (−3.75 to −0.78).", "Energies are from the valence-band top, and states are counted down to −12 eV, or −17 for K 3p. A shell may have gaps between its marks, and a little weight in a distant band can pull either one far out.", "The highest energy at which K 3p holds most of the states is −10.05 eV, and the next band begins 4.55 eV above that."]}, {"of": "the analysis of the band edges", "report": ["Our own script projected VASP's r²SCAN states of our DFT code's structure on free atoms' orbitals, made orthogonal by Löwdin's method, so counts and shares are approximate.", "States within 0.3 eV of the valence-band top: 88% O 2p and 11% F 2p. The highest filled state itself is 86% O 2p and 13% F 2p.", "States within 0.3 eV of the conduction-band bottom: 62% Mo 4d, 29% O 2p, 2% F 2p and 7% in other orbitals. The lowest empty state itself is 64% Mo 4d, 27% O 2p, 1% F 2p and 9% in other orbitals.", "The analysis covers only Mo 4d, O 2p and F 2p, so any other shell, such as the s of K and Mo, counts among the other orbitals, however large its part."]}], "notes_on_the_results": {"notes": ["The highest energy at which K 3p holds most of the states is −10.01 eV, and the next band begins 4.50 eV above that."]}, "run_times": {"this_property": ["Our DFT code, r²SCAN single point with density of states (12 atoms, 112 k-points, 1,080-point k-mesh for the density of states): 15 s on 16 vCPUs (AMD EPYC)."]}}